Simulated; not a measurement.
{"material": "P6₃/mmc Re(10-11) on I4/mcm AgAuF₄(101)", "family": "metals on semiconductors and insulators", "design": {"substrate": "AgAuF4", "film": "Re", "fit": 1}, "method": "One abrupt interface between two stoichiometric slabs in vacuum, at 0 K, with the film strained to the substrate. Indices are on the axes of each space group's standard setting. Each crystal was relaxed beforehand in r²SCAN+rVV10 in VASP. The learned potential PET-MAD ranked its faces and endings, and with D3 chose the arrangement, and but for magnetic metals and some other magnets set the film's thinning and inner displacements and each slab's far face, which DFT holds as they are. r²SCAN+rVV10 in our DFT code (PAW, 480 eV, dipole correction) relaxed up to 6 Å on each side of the interface, and the same atoms of each slab alone, for up to three pairs of endings. The values are those of the pair with the highest work of separation less the cost of its two cuts, which is the potential's less what the bare slabs gain in DFT. Band edges are those of the unstrained bulk crystals in HSE06, plus any spin–orbit shift from r²SCAN in VASP, lined up by the atoms' potentials in each slab's middle, and followed to the interface along any field there.", "check_against_measurements": {"summary": "The barriers were compared with published measurements on 249 pairs, whatever face was measured and with a pair's two barriers related by its measured gap, and were 0.45 eV off for electrons and 0.53 for holes (root mean square), with the largest misses on wide gaps. Their differences between two substrates under one metal beat predicting none, though for electrons only narrowly without the gaps of over 5 eV, but those between two metals on one substrate didn't: they were 0.44 eV off against 0.38, though 70% of those measured at 0.2 eV or more had the right sign. The works were compared with those of 62 pairs, mostly from liquid drops on ceramics or glass and then raised by 28% (the median by which the solid metals' calculated surface energies exceed their liquids' measured surface tensions), and were 0.76 J/m² too high on average, most of all on nitrides, SiC and diamond, and their differences were worse than predicting none (1.04 against 0.54 J/m²). The dipole is unchecked. Where two metals' barriers were calculated to differ by 0.65 eV or more, the measured difference was typically a third of that, so a ranking of metals is the calculation's, and may not hold in real contacts. The 25 electron barriers that were calculated at 0.6 eV or less, with 1.5 eV or more for holes, were 0.5 eV too low on average. About a fifth of the library was added after this comparison: most of its magnets, ordered alloys and semimetals, every crystal of over 24 atoms, and those with Pr, Nd or a noble gas. Eleven electron barriers with those metals, seven of them Cr's, were then 0.77 eV off, or 0.43 without Cr on BN, which was 2.2 eV too low. Three more were stopped unfinished.", "properties": {"electron barrier": {"bar": "missed, with an error in a change of substrate of 0.63 eV, against a bar of 0.40 and 1.31 for predicting no change", "least_change_taken_as_resolved": "0.65 eV"}, "hole barrier": {"bar": "missed, with an error in a change of substrate of 0.80 eV, against a bar of 0.40 and 1.71 for predicting no change", "least_change_taken_as_resolved": "0.8 eV"}}, "failed": {"a barrier's change between two metals on one substrate": "an error of 0.44 eV, against a bar of 0.40 and 0.38 for predicting no change", "work of separation": "an error in a change of 1.04 J/m², against a bar of 0.45 and 0.54 for predicting no change"}}, "known_limit": "Against measurements of liquid metals on crystals with a gap, this method's works of separation did worse than predicting no change. They are those of ideal, clean faces, and can be many times the measured ones, above all on diamond, SiC and nitrides. Our DFT code often warns that a k-mesh, which is shifted off Γ, lacks the crystal's symmetry. For 107 bulk crystals with that warning, the HSE06 gaps were within 0.1 eV of VASP's. Its effect on the slabs is untested.", "warnings": ["Nothing tests how far the two crystals would react in time, or whether this interface could be grown. Other faces, endings or oxygen contents can give very different values."], "caution": "Some of these results are doubtful; see the notes after them.", "substrate": {"formula": "AgAuF4", "space_group": "I4/mcm", "lattice_lengths_A": [5.623, 5.623, 10.803], "face": "(101)", "cells_in_the_ending": 2, "outer_planes_before_relaxing": "F, AuF at 1.4 Å, F at 1.7 Å, Ag₂F₂ at 2.6 Å", "on_the_relaxed_bare_face": "each element's outermost atom lies at a depth of 0.0 Å for F, 1.4 Å for Au and 2.6 Å for Ag", "hse06_gap_eV": 2.3, "r2scan_rvv10_gap_without_spin_orbit_coupling_eV": 1.03, "spin_orbit_coupling_included": true, "bare_ionisation_energy_eV": 8.59, "bare_electron_affinity_eV": 6.29}, "film": {"formula": "Re", "space_group": "P6_3/mmc", "lattice_lengths_A": [2.751, 2.751, 4.448], "face": "(10-11)", "cells_in_the_ending": 1, "outer_planes_before_relaxing": "Re, Re at 0.4 Å, Re at 2.1 Å, Re at 2.5 Å", "note": "The lattice lengths are the unstrained crystal's, and the bare levels the strained film's.", "bare_work_function_eV": 5.15}, "fit": "5 cells of Re(10-11) on 2 of AgAuF₄(101), with [1-10-1] along [1-1-1], in 68.5 Å² and 180 atoms; the film is strained by +3.1% and −4.3% in the plane and +0.7% along its normal", "values": {"electron_barrier_eV": 1.0, "hole_barrier_eV": 1.3, "work_of_separation_J_per_m2": 3.34, "shortest_distance_across_A": 1.96, "interface_dipole_eV": -2.14}, "standard_errors": {}, "definitions": {"electron_barrier_eV": "The substrate's conduction edge less the Fermi level.", "hole_barrier_eV": "The Fermi level less the substrate's valence edge.", "work_of_separation_J_per_m2": "The energy to part the interface into two relaxed slabs, with the film still strained.", "shortest_distance_across_A": "The shortest distance between an atom of the substrate and one of the film.", "interface_dipole_eV": "How far joining raises the film's levels against the substrate's, from where a common vacuum level puts them."}, "search": ["the learned potential PET-MAD, with D3's dispersion, relaxed 32 placings, and has a work of separation of 3.31 J/m² for this one", "AgAuF₄(101) is made neutral by a partly filled outer plane, and ends, before relaxing and in 2 cells of its face, in F, AuF at 1.4 Å, F at 1.7 Å, Ag₂F₂ at 2.6 Å", "Re ends, before relaxing and in one cell of its face, in Re, Re at 0.4 Å, Re at 2.1 Å, Re at 2.5 Å"], "other_endings": [], "bonding": "shortest distance across 1.96 Å (Re–F, the film's atom first); contacts within 1.17 times their covalent radii and 0.7 Å of both atoms' shortest: Re–F 14.6 per nm² at 1.96–2.20 Å, Re–Au 4.4 per nm² at 2.68–2.73 Å, Re–Ag 1.5 per nm² at 2.75 Å", "structure": {"cell_A": [[2.812, 6.089, 0.0], [-8.435, 6.089, 0.0], [0.0, 0.0, 51.84]], "symbols": "F F Au F F F Ag Ag F F F Au Au F F F F Ag Ag F F F F Au Au F F F F Ag Ag F F F F Au Au F F F F Ag Ag F F F F Au Au F F F F Ag Ag F F F F Au Au F F F F Ag Ag F F F F Au Au F F F F Ag Ag F F F F Au Au F F F F Ag Ag F F F F Au Au F F F F Ag Ag F F F F Au Au F F F Ag Ag F F F Au F F Re Re Re Re Re Re Re Re Re Re Re Re Re Re Re Re Re Re Re Re Re Re Re Re Re Re Re Re Re Re Re Re Re Re Re Re Re Re Re Re Re Re Re Re Re Re Re Re Re Re Re Re Re Re Re Re Re Re Re Re", "substrate_atoms": 120, "positions_from_the_learned_potential_A": [[-4.51, 5.93, 6.69], [-4.56, 3.49, 7.88], [-5.53, 5.15, 8.08], [-6.52, 6.8, 8.34], [-1.24, 1.21, 9.04], [-3.78, 7.2, 9.17], [-2.95, 2.69, 9.28], [-5.6, 8.77, 9.3], [-3.83, 10.41, 9.5], [-3.68, 4.74, 10.37], [1.74, 4.8, 10.23], [-2.78, 6.44, 10.62], [-0.15, 0.43, 10.44], [-1.87, 8.13, 10.88], [0.8, 2.13, 10.67], [-1.89, 2.55, 11.57], [-4.68, 8.58, 11.59], [-5.69, 4.15, 11.78], [0.03, 4.1, 11.84], [-7.52, 5.78, 11.91], [-1.77, 5.68, 12.1], [-4.7, 6.14, 12.87], [0.96, 6.2, 12.87], [-5.64, 7.83, 13.1], [-0.02, 7.87, 13.1], [-3.82, 3.45, 13.32], [-6.58, 9.52, 13.33], [-0.98, 3.86, 14.1], [-3.79, 9.95, 14.1], [-2.81, 5.49, 14.36], [-5.62, 11.58, 14.36], [-6.61, 7.11, 14.63], [-0.98, 7.11, 14.63], [-3.79, 7.5, 15.38], [-0.98, 1.41, 15.38], [-2.81, 9.18, 15.61], [0.0, 3.09, 15.61], [-4.64, 4.77, 15.85], [0.98, 4.77, 15.85], [-1.83, 5.16, 16.59], [-4.64, 11.25, 16.59], [-5.62, 6.79, 16.86], [0.0, 6.79, 16.86], [0.98, 2.32, 17.12], [-1.83, 8.41, 17.12], [-4.64, 8.8, 17.87], [-1.83, 2.71, 17.87], [-5.62, 10.48, 18.11], [-2.81, 4.39, 18.11], [-3.79, 6.07, 18.34], [1.83, 6.07, 18.34], [-0.98, 6.46, 19.09], [-6.61, 6.46, 19.09], [-2.81, 8.08, 19.35], [0.0, 1.99, 19.35], [-6.61, 9.71, 19.62], [-3.79, 3.62, 19.62], [-3.79, 10.1, 20.37], [-0.98, 4.01, 20.37], [-5.62, 5.69, 20.6], [0.0, 5.69, 20.6], [-4.64, 7.37, 20.83], [0.98, 7.37, 20.83], [-1.83, 7.76, 21.58], [-7.45, 7.76, 21.58], [-5.62, 9.38, 21.85], [-2.81, 3.29, 21.85], [0.98, 4.91, 22.11], [-4.64, 4.91, 22.11], [-4.64, 11.39, 22.86], [-1.83, 5.3, 22.86], [0.0, 0.9, 23.09], [-2.81, 6.99, 23.09], [-3.79, 8.67, 23.33], [-0.98, 2.58, 23.33], [-3.79, 2.97, 24.08], [-6.61, 9.06, 24.08], [-5.62, 4.59, 24.34], [0.0, 4.59, 24.34], [1.83, 6.21, 24.6], [-3.79, 6.21, 24.6], [-6.61, 6.6, 25.35], [-0.98, 6.6, 25.35], [-5.62, 8.28, 25.59], [-2.81, 2.19, 25.59], [-4.64, 9.97, 25.82], [-1.83, 3.88, 25.82], [-4.64, 4.27, 26.57], [0.98, 4.27, 26.57], [-5.62, 11.98, 26.83], [-2.81, 5.89, 26.83], [-1.83, 1.42, 27.1], [-4.64, 7.51, 27.1], [-7.34, 7.99, 27.9], [-1.82, 7.96, 27.95], [0.07, 3.54, 28.15], [-2.71, 9.68, 28.18], [-6.44, 5.29, 28.38], [-1.01, 5.16, 28.36], [-3.72, 5.67, 29.23], [1.69, 5.68, 28.84], [-5.4, 7.48, 29.31], [0.14, 7.28, 29.35], [-0.78, 2.83, 29.77], [-3.56, 8.99, 29.83], [-6.53, 9.53, 30.5], [-3.61, 3.16, 30.53], [-5.51, 11.26, 30.54], [-2.6, 4.87, 30.65], [-7.34, 6.96, 30.48], [-1.61, 6.6, 30.87], [-4.02, 6.1, 32.49], [0.58, 2.45, 32.12], [-2.63, 8.38, 31.93], [-1.47, 4.21, 32.22], [-5.16, 8.71, 32.43], [-3.54, 3.41, 33.21], [-6.57, 5.78, 32.43], [0.42, 7.15, 33.14], [1.44, 4.86, 33.01], [-2.18, 8.55, 45.15], [-2.73, 3.97, 44.89], [-0.7, 7.98, 43.1], [-1.1, 3.24, 42.84], [-3.06, 3.64, 40.99], [-0.67, 4.95, 40.66], [-1.5, 2.96, 38.85], [-4.14, 3.04, 38.56], [-1.0, 4.69, 36.69], [-2.57, 2.41, 36.36], [-1.99, 8.8, 34.67], [-1.99, 4.23, 34.32], [-6.12, 4.89, 45.15], [-3.85, 6.41, 44.89], [-4.63, 4.33, 43.1], [-2.22, 5.67, 42.84], [-4.19, 6.07, 40.99], [-1.79, 7.38, 40.66], [-2.61, 5.39, 38.86], [-5.26, 5.48, 38.56], [-2.12, 7.13, 36.75], [-3.65, 4.82, 36.4], [-5.71, 5.18, 34.84], [-3.39, 6.59, 34.31], [-7.24, 7.33, 45.15], [-4.98, 8.84, 44.89], [-5.76, 6.76, 43.1], [-3.35, 8.11, 42.84], [-5.31, 8.51, 40.99], [-2.92, 9.82, 40.66], [-3.74, 7.82, 38.89], [-6.39, 7.93, 38.57], [-3.27, 9.56, 36.82], [-4.8, 7.26, 36.44], [-6.78, 7.57, 34.72], [-4.5, 9.0, 34.24], [0.07, 3.68, 45.15], [2.33, 5.19, 44.89], [-6.88, 9.2, 43.1], [-4.47, 10.54, 42.84], [2.0, 4.85, 40.99], [-6.85, 6.16, 40.66], [-4.88, 10.26, 38.89], [0.91, 4.28, 38.56], [-7.23, 5.92, 36.8], [-5.97, 9.67, 36.43], [0.56, 3.94, 34.61], [-5.47, 11.44, 34.39], [-1.06, 6.11, 45.15], [-1.6, 1.54, 44.89], [0.43, 5.55, 43.1], [0.03, 0.8, 42.84], [0.87, 7.29, 40.99], [0.46, 2.51, 40.66], [-0.38, 0.53, 38.89], [-0.21, 6.7, 38.55], [0.08, 2.25, 36.76], [1.34, 6.05, 36.39], [-0.73, 6.42, 34.67], [-0.88, 1.75, 34.4]], "relaxed_positions_A": [[-4.51, 5.93, 6.69], [-4.56, 3.49, 7.88], [-5.53, 5.15, 8.08], [-6.52, 6.8, 8.34], [-1.24, 1.21, 9.04], [-3.78, 7.2, 9.17], [-2.95, 2.69, 9.28], [-5.6, 8.77, 9.3], [-3.83, 10.41, 9.5], [-3.68, 4.74, 10.37], [1.74, 4.8, 10.23], [-2.78, 6.44, 10.62], [-0.15, 0.43, 10.44], [-1.87, 8.13, 10.88], [0.8, 2.13, 10.67], [-1.89, 2.55, 11.57], [-4.68, 8.58, 11.59], [-5.69, 4.15, 11.78], [0.03, 4.1, 11.84], [-7.52, 5.78, 11.91], [-1.77, 5.68, 12.1], [-4.7, 6.14, 12.87], [0.96, 6.2, 12.87], [-5.64, 7.83, 13.1], [-0.02, 7.87, 13.1], [-3.82, 3.45, 13.32], [-6.58, 9.52, 13.33], [-0.98, 3.86, 14.1], [-3.79, 9.95, 14.1], [-2.81, 5.49, 14.36], [-5.62, 11.58, 14.36], [-6.61, 7.11, 14.63], [-0.98, 7.11, 14.63], [-3.79, 7.5, 15.38], [-0.98, 1.41, 15.38], [-2.81, 9.18, 15.61], [0.0, 3.09, 15.61], [-4.64, 4.77, 15.85], [0.98, 4.77, 15.85], [-1.83, 5.16, 16.59], [-4.64, 11.25, 16.59], [-5.62, 6.79, 16.86], [0.0, 6.79, 16.86], [0.98, 2.32, 17.12], [-1.83, 8.41, 17.12], [-4.64, 8.8, 17.87], [-1.83, 2.71, 17.87], [-5.62, 10.48, 18.11], [-2.81, 4.39, 18.11], [-3.79, 6.07, 18.34], [1.83, 6.07, 18.34], [-0.98, 6.46, 19.09], [-6.61, 6.46, 19.09], [-2.81, 8.08, 19.35], [0.0, 1.99, 19.35], [-6.61, 9.71, 19.62], [-3.79, 3.62, 19.62], [-3.79, 10.1, 20.37], [-0.98, 4.01, 20.37], [-5.62, 5.69, 20.6], [0.0, 5.69, 20.6], [-4.64, 7.37, 20.83], [0.98, 7.37, 20.83], [-1.83, 7.76, 21.58], [-7.45, 7.76, 21.58], [-5.62, 9.38, 21.85], [-2.81, 3.29, 21.85], [0.98, 4.91, 22.11], [-4.64, 4.91, 22.11], [-4.64, 11.39, 22.86], [-1.83, 5.3, 22.86], [0.0, 0.9, 23.09], [-2.81, 6.99, 23.09], [-3.79, 8.67, 23.33], [-0.98, 2.58, 23.33], [-3.79, 2.97, 24.08], [-6.61, 9.06, 24.08], [-5.62, 4.59, 24.34], [0.0, 4.59, 24.34], [1.83, 6.21, 24.6], [-3.79, 6.21, 24.6], [-6.61, 6.6, 25.35], [-0.98, 6.6, 25.35], [-5.62, 8.28, 25.59], [-2.81, 2.19, 25.59], [-4.64, 9.97, 25.82], [-1.83, 3.88, 25.82], [-4.64, 4.27, 26.57], [0.98, 4.27, 26.57], [-5.62, 11.98, 26.83], [-2.81, 5.89, 26.83], [-1.83, 1.42, 27.1], [-4.64, 7.51, 27.1], [-7.37, 7.99, 27.9], [-1.79, 7.92, 27.89], [0.07, 3.56, 28.15], [-2.72, 9.61, 28.13], [-6.49, 5.21, 28.33], [-1.01, 5.17, 28.32], [-3.8, 5.64, 29.15], [1.61, 5.69, 28.85], [-5.49, 7.32, 29.33], [0.13, 7.3, 29.37], [-0.79, 2.85, 29.77], [-3.59, 8.83, 29.73], [-6.38, 9.36, 30.5], [-3.58, 3.16, 30.43], [-5.49, 11.15, 30.46], [-2.61, 4.9, 30.58], [-7.44, 6.87, 30.56], [-1.68, 6.66, 30.78], [-4.04, 6.06, 32.52], [0.35, 2.48, 32.0], [-2.69, 8.36, 31.9], [-1.39, 4.36, 32.16], [-5.59, 8.26, 32.97], [-3.4, 3.42, 33.12], [-6.53, 4.81, 32.3], [0.44, 7.11, 33.01], [1.6, 4.75, 33.05], [-2.19, 8.48, 45.1], [-2.73, 3.91, 44.85], [-0.7, 7.92, 43.05], [-1.1, 3.17, 42.8], [-3.07, 3.57, 40.95], [-0.67, 4.88, 40.62], [-1.46, 2.91, 38.81], [-4.12, 3.03, 38.52], [-0.99, 4.66, 36.7], [-2.57, 2.38, 36.38], [-1.83, 8.77, 34.57], [-1.92, 4.27, 34.29], [-6.12, 4.83, 45.1], [-3.86, 6.35, 44.85], [-4.64, 4.27, 43.05], [-2.23, 5.61, 42.8], [-4.19, 6.01, 40.95], [-1.8, 7.32, 40.62], [-2.6, 5.34, 38.82], [-5.25, 5.47, 38.49], [-2.14, 7.1, 36.67], [-3.63, 4.79, 36.37], [-5.58, 5.2, 34.8], [-3.25, 6.62, 34.23], [-7.25, 7.27, 45.1], [-4.98, 8.78, 44.85], [-5.76, 6.7, 43.05], [-3.35, 8.04, 42.8], [-5.32, 8.45, 40.95], [-2.92, 9.76, 40.62], [-3.72, 7.77, 38.82], [-6.35, 7.91, 38.52], [-3.27, 9.53, 36.71], [-4.78, 7.26, 36.36], [-6.83, 7.55, 34.44], [-4.22, 9.12, 34.31], [0.06, 3.61, 45.1], [2.33, 5.13, 44.85], [-6.89, 9.14, 43.05], [-4.48, 10.48, 42.8], [1.99, 4.79, 40.95], [-6.86, 6.1, 40.62], [-4.84, 10.21, 38.82], [0.94, 4.24, 38.52], [-7.23, 5.89, 36.7], [-5.94, 9.68, 36.38], [0.54, 3.9, 34.6], [-5.34, 11.56, 34.33], [-1.06, 6.05, 45.1], [-1.61, 1.47, 44.85], [0.42, 5.48, 43.05], [0.02, 0.74, 42.8], [0.87, 7.23, 40.95], [0.45, 2.45, 40.62], [-0.36, 0.47, 38.83], [-0.19, 6.69, 38.51], [0.09, 2.2, 36.67], [1.34, 6.01, 36.38], [-0.6, 6.4, 34.65], [-0.91, 1.76, 34.34]], "largest_force_eV_per_A": 0.078}, "notes_on_the_results": {"warnings": ["AgAuF₄'s bare levels, and so the dipole, are those of its partly filled plane, and may be far from a real surface's. So may the line-up, where the crystals hardly bond.", "The joined cell has rearranged, moving an atom of F in AgAuF₄ by 4.3 Å, and another search could end elsewhere.", "The crystals have begun to react or mix, and the values include that. These atoms have lost at least half of their shortest bonds to their own crystal, and are bonded to the other: 5 F of AgAuF₄ (from Au to Re) and 1 Au of AgAuF₄ (from F to Re)."]}, "run_times": ["structure search with the learned potential PET-MAD and D3 (180 atoms): 563 s on 16 vCPUs (Intel Xeon).", "r²SCAN+rVV10 potentials and edges of a bulk crystal in our DFT code (12 atoms): 5 s on 16 vCPUs (AMD EPYC).", "HSE06 band edges of a bulk crystal in our DFT code (12 atoms): 8 s on 16 vCPUs (AMD EPYC).", "r²SCAN+rVV10 relaxation of a slab in our DFT code, 3 runs (60 to 180 atoms): 214 to 2,676 s each on 16 vCPUs (Intel Xeon).", "r²SCAN+rVV10 single point of a slab in our DFT code (180 atoms): 641 s on 60 vCPUs (Intel Xeon).", "r²SCAN+rVV10 single point of a slab in our DFT code, 2 runs (60 to 120 atoms): 144 to 425 s each on 16 vCPUs (Intel Xeon)."]}